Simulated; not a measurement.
{"subject": "Diffusion of Th along the coincidence interface of Ir(111) with Ta-terminated WC-type TaN(0001)", "series": ["Solutes and the host's own atoms diffusing along the coincidence interface of Ir(111) with Ta-terminated WC-type TaN(0001), in which the moving element changes", "Diffusion of Th along interfaces of Ir (fcc), in which the liner or cap changes"], "method": "Plane-wave PAW r²SCAN, at a cutoff of 570 eV, with no spin–orbit coupling, zero-point energy, tunnelling or entropy. The periodic cell has 187 sites and one defect, 10.9 Å from its images. Its size is fixed, as are the atoms at its second interface, 13.4 Å away through the Ir and 10.9 Å on the other side. The perfect crystal's cell has 108 sites, and meshes that are about as dense. A learned potential proposed the defect's forms and the hops between them, some of several atoms at once, from 4.5 Å into the Ir, where heights are negative, to 1.0 Å beyond the interface. The guest wasn't tried on the sites of the TaN or inside that, where it may lie lower. An optimiser of ours then relaxed on r²SCAN's forces the forms that might be lowest, and the forms and saddles of the lowest routes, aiming at 0.03 eV/Å, on 4 k-points and with a Gaussian smearing of 0.25 eV. Those runs had no spin. It passed by those of the host's hops that the potential, corrected by the case's DFT results, put about 0.3 eV or more under their route's top. For some lesser hop it found only a path that stays under the route's top, and no saddle. Hops in which atoms pass from site to site in a ring round the cell were left out. Each relaxed hop was traced from end to end, in steps that move no atom by more than about 1 Å, so a short one may have no points but its ends and its top. No frequencies were calculated. Each energy is a single point on 25 k-points, with a search for lower electronic states, extrapolated from a smearing of 0.15 eV. There the program solves a few k-points and interpolates to the rest, and the search's trials take a coarser mesh. The other methods are such single points on r²SCAN's deciding structures, on 25 k-points, scaled to their own volume of Ir: PBEsol (480 eV, lengths × 0.9959) and RPBE (480 eV, lengths × 1.011). Lengths, charges and moments are r²SCAN's. A route is a chain of hops that carries Th on without end, at least partly along the named direction, and its migration barrier is its highest point over that defect's lowest form. A guest and its vacancy or extra atom travel together, within about half the cell's width, so routes on which they part are left out. Each activation energy counts from the lowest state in its own cell, so where the interface binds the mover it can have a higher one than the crystal and still carry more. An activation energy adds the cost of forming that defect from the lowest state of Th in the same cell, with the host's atoms taken from or given to the perfect crystal.", "known_errors": "In random cases without a gap, a second search, twice as hard and on another potential, changed the easiest direction's value by 0.03 eV on average (2% of the mean value), and by over 0.1 eV in 4 of 32, and the other direction's by 0.02 eV on average (1% of the mean value), and by over 0.1 eV in 3 of 32. In tests, mostly of metals' grain boundaries, a new search in a cell of about twice the area changed the easiest direction's value by 0.15 eV on average (8% of the mean value), and by over 0.1 eV in 7 of 12, and the other direction's by 0.13 eV on average (6% of the mean value), and by over 0.1 eV in 3 of 11. One ordered boundary or interface at 0 K isn't a real one, which is more disordered and has many routes.", "lab_check": "This sort missed its lab check, of activation energies along wires' interfaces. Differences between liners or caps were off by 0.39 eV, or 128% of their measured size. Real liners and caps are often amorphous, and ours are crystals.", "clean_interface": {"method": "r²SCAN", "surface_cells_of_wire_and_partner": [16, 13], "angle_between_their_shortest_lattice_vectors_deg": 13.9, "wire_strain_percent": 0, "partner_principal_strains_percent": [2.7, 2.7], "wire_thickness_A": 13.4, "partner_thickness_A": 10.9, "wire_atoms_in_a_full_layer": 16, "wire_atoms_added_at_the_interface": 0, "wires_outer_layers": [{"atoms": 16, "spacing_from_the_partners_first_layer_A": 2.27}], "pairs_across_the_interface": {"Ir-N": {"shortest_A": 3.61}, "Ir-Ta": {"shortest_A": 2.5, "within_3.73_A": {"pairs_per_nm2": 52.7, "mean_A": 3.01}}}, "work_of_separation_J_m2": 6.1, "work_of_parting_one_layer_within_the_wire_J_m2": 3.76, "found_by": "learned potentials' searches over translations and the number of the wire's atoms, with the lowest forms relaxed in r²SCAN. The orientation and termination were chosen, and the interface was kept sharp."}, "in_the_perfect_crystal": [{"defect": "Th on a site", "searched": {"PET-MAD": {"starts": 5, "forms": 1}, "r²SCAN": {"forms": 1}}, "forms": [{"form": "A", "Th": {"neighbours_A": {"Ir": [2.81, 2.81, 2.81, 2.81, 2.81, 2.81, 2.81, 2.81, 2.81, 2.81, 2.81, 2.81]}, "next_atom_beyond_those_A": 3.84, "Voronoi_volume_A3": 15.7, "from_the_nearest_Ir_site_A": 0.0, "Bader_charge_e": 1.69}, "over_the_lowest_form_eV": {"r²SCAN": 0.0}}], "lowest_form_over_the_lowest_state_of_Th_here_eV": {"r²SCAN": 0.0, "PBEsol": 0.0, "RPBE": 0.0}}, {"defect": "Th in place of Ir, with one Ir vacancy", "searched": {"PET-MAD": {"starts": 20, "forms": 4, "paths": 8}, "r²SCAN": {"forms": 2, "paths": 2}}, "forms": [{"form": "A", "Th": {"neighbours_A": {"Ir": [2.68, 2.68, 2.69, 2.69, 2.84, 2.85, 3.01, 3.01, 3.01, 3.01, 3.19, 3.48, 3.48]}, "next_atom_beyond_those_A": 3.87, "Voronoi_volume_A3": 18.1, "from_the_nearest_Ir_site_A": 0.49, "Bader_charge_e": 1.76}, "emptiest_Ir_site_before_it_was_emptied": {"neighbours_A": {"Ir": [2.72, 2.72, 2.72, 2.72, 2.72, 2.72, 2.72, 2.72, 2.72, 2.72, 2.72, 2.72]}, "next_atom_beyond_those_A": 3.84, "Voronoi_volume_A3": 14.2}, "nearest_atom_to_that_site_now_A": 2.23, "Th_to_that_A": 2.23, "over_the_lowest_form_eV": {"r²SCAN": 0.0}}, {"form": "B", "Th": {"neighbours_A": {"Ir": [2.81, 2.81, 2.81, 2.81, 2.81, 2.82, 2.82, 2.82, 2.82, 2.82, 2.83, 2.83]}, "next_atom_beyond_those_A": 3.82, "Voronoi_volume_A3": 15.8, "from_the_nearest_Ir_site_A": 0.03, "Bader_charge_e": 1.68}, "emptiest_Ir_site_before_it_was_emptied": {"neighbours_A": {"Ir": [2.72, 2.72, 2.72, 2.72, 2.72, 2.72, 2.72, 2.72, 2.72, 2.72, 2.72, 2.72]}, "next_atom_beyond_those_A": 3.84, "Voronoi_volume_A3": 14.2}, "nearest_atom_to_that_site_now_A": 2.6, "Th_to_that_A": 4.68, "over_the_lowest_form_eV": {"r²SCAN": 1.18}}], "lowest_form_over_the_lowest_state_of_Th_here_eV": {"r²SCAN": 0.45, "PBEsol": 0.73, "RPBE": 0.51}, "main_hops": [{"hop": 1, "between_forms": ["A", "A"], "atoms_that_move_A": [["Th", 1.74]], "Th_at_the_top": {"neighbours_A": {"Ir": [2.58, 2.58, 2.58, 2.58]}, "next_atom_beyond_those_A": 3.07, "Voronoi_volume_A3": 19.2, "Bader_charge_e": 1.76}, "top_over_its_two_ends_eV": {"r²SCAN": [0.26, 0.26]}, "top_over_the_lowest_form_eV": {"r²SCAN": 0.26}}, {"hop": 2, "between_forms": ["A", "B"], "atoms_that_move_A": [["Ir", 2.57]], "Ir_at_the_top": {"neighbours_A": {"Ir": [2.47, 2.48, 2.52, 2.53, 2.87, 2.9, 2.99, 3.06], "Th": [3.1]}, "next_atom_beyond_those_A": 3.52, "Voronoi_volume_A3": 17.7, "Bader_charge_e": -0.05}, "top_over_its_two_ends_eV": {"r²SCAN": [2.54, 1.36]}, "top_over_the_lowest_form_eV": {"r²SCAN": 2.54}}], "lowest_route_in_any_direction": {"hops_in_a_repeat": 7, "repeat_A": 2.72, "highest_hop": 2, "migration_barrier_eV": {"r²SCAN": 2.54, "PBEsol": 2.65, "RPBE": 2.35}}}, {"defect": "Th as an interstitial, or on a site beside an interstitial Ir atom", "not_calculated": "The learned potential put this defect's forms, and any routes that it found, over 1 eV above another's."}], "at_the_interface": [{"defect": "Th on a site", "searched": {"PET-MAD": {"starts": 28, "forms": 12}, "r²SCAN": {"forms": 1}}, "forms": [{"form": "A", "Th": {"height_A": -3.19, "neighbours_A": {"Ir": [2.8, 2.81, 2.82, 2.82, 2.83, 2.83, 2.83, 2.86, 2.89, 2.93, 2.93, 2.94]}, "next_atom_beyond_those_A": 3.67, "Voronoi_volume_A3": 16.5, "from_the_nearest_Ir_site_A": 0.18, "Bader_charge_e": 1.7}, "over_the_lowest_form_eV": {"r²SCAN": 0.0}}], "lowest_form_over_the_lowest_state_of_Th_here_eV": {"r²SCAN": 0.01, "PBEsol": 0.0, "RPBE": 0.0}}, {"defect": "Th in place of Ir, with one Ir vacancy", "searched": {"PET-MAD": {"starts": 292, "forms": 242, "paths": 665}, "r²SCAN": {"forms": 40, "paths": 23, "further_tops_looked_at": 15}}, "forms": [{"form": "A", "Th": {"height_A": -2.87, "neighbours_A": {"Ir": [2.67, 2.71, 2.73, 2.82, 2.86, 2.92, 2.98, 3.02, 3.11, 3.16, 3.22, 3.37, 3.42]}, "next_atom_beyond_those_A": 3.94, "Voronoi_volume_A3": 18.7, "from_the_nearest_Ir_site_A": 0.58, "Bader_charge_e": 1.78}, "emptiest_Ir_site_before_it_was_emptied": {"height_A": -1.29, "neighbours_A": {"Ta": [2.5], "Ir": [2.66, 2.66, 2.66, 2.69, 2.69, 2.7, 2.71, 2.74, 2.76]}, "next_atom_beyond_those_A": 3.48, "Voronoi_volume_A3": 14.7}, "nearest_atom_to_that_site_now_A": 2.1, "Th_to_that_A": 2.1, "over_the_lowest_form_eV": {"r²SCAN": 0.0}}, {"form": "B", "Th": {"height_A": -3.25, "neighbours_A": {"Ir": [2.69, 2.7, 2.73, 2.77, 2.85, 2.94, 3.04, 3.08, 3.15, 3.16, 3.29]}, "next_atom_beyond_those_A": 3.43, "Voronoi_volume_A3": 19.3, "from_the_nearest_Ir_site_A": 0.61, "Bader_charge_e": 1.79}, "emptiest_Ir_site_before_it_was_emptied": {"height_A": -3.42, "neighbours_A": {"Ir": [2.68, 2.69, 2.7, 2.7, 2.71, 2.71, 2.72, 2.72, 2.72, 2.76, 2.81, 2.88]}, "next_atom_beyond_those_A": 3.8, "Voronoi_volume_A3": 14.4}, "nearest_atom_to_that_site_now_A": 2.09, "Th_to_that_A": 2.09, "over_the_lowest_form_eV": {"r²SCAN": 0.07}}, {"form": "C", "Th": {"height_A": -2.77, "neighbours_A": {"Ir": [2.72, 2.72, 2.76, 2.76, 2.89, 2.9, 3.02, 3.04, 3.19, 3.2, 3.34, 3.36, 3.37]}, "next_atom_beyond_those_A": 3.56, "Voronoi_volume_A3": 18.8, "from_the_nearest_Ir_site_A": 0.71, "Bader_charge_e": 1.81}, "emptiest_Ir_site_before_it_was_emptied": {"height_A": -1.16, "neighbours_A": {"Ta": [2.52, 3.09, 3.21], "Ir": [2.65, 2.66, 2.72, 2.73, 2.74, 2.77, 2.77, 2.78, 2.82]}, "next_atom_beyond_those_A": 3.81, "Voronoi_volume_A3": 15.0}, "nearest_atom_to_that_site_now_A": 1.91, "Th_to_that_A": 2.02, "host_atoms_well_off_their_sites": 1, "over_the_lowest_form_eV": {"r²SCAN": 0.1}}, {"form": "D", "Th": {"height_A": -3.28, "neighbours_A": {"Ir": [2.7, 2.71, 2.71, 2.73, 2.92, 2.98, 3.02, 3.04, 3.06, 3.1, 3.18, 3.26, 3.5]}, "next_atom_beyond_those_A": 3.97, "Voronoi_volume_A3": 18.7, "from_the_nearest_Ir_site_A": 0.61, "Bader_charge_e": 1.77}, "emptiest_Ir_site_before_it_was_emptied": {"height_A": -3.41, "neighbours_A": {"Ir": [2.66, 2.69, 2.7, 2.7, 2.7, 2.7, 2.72, 2.73, 2.75, 2.76, 2.76, 2.82]}, "next_atom_beyond_those_A": 3.78, "Voronoi_volume_A3": 14.3}, "nearest_atom_to_that_site_now_A": 2.1, "Th_to_that_A": 2.1, "over_the_lowest_form_eV": {"r²SCAN": 0.33}}, {"form": "E", "Th": {"height_A": -3.29, "neighbours_A": {"Ir": [2.67, 2.69, 2.7, 2.74, 2.83, 2.9, 3.0, 3.04, 3.12, 3.18, 3.26]}, "next_atom_beyond_those_A": 3.52, "Voronoi_volume_A3": 18.9, "from_the_nearest_Ir_site_A": 0.56, "Bader_charge_e": 1.76}, "emptiest_Ir_site_before_it_was_emptied": {"height_A": -3.42, "neighbours_A": {"Ir": [2.68, 2.69, 2.7, 2.7, 2.71, 2.71, 2.72, 2.72, 2.72, 2.76, 2.81, 2.88]}, "next_atom_beyond_those_A": 3.8, "Voronoi_volume_A3": 14.4}, "nearest_atom_to_that_site_now_A": 2.17, "Th_to_that_A": 2.17, "over_the_lowest_form_eV": {"r²SCAN": 0.37}}, {"form": "F", "Th": {"height_A": -2.95, "neighbours_A": {"Ir": [2.67, 2.76, 2.78, 2.84, 2.87, 2.9, 2.92, 2.95, 3.03, 3.05, 3.11, 3.13, 3.39]}, "next_atom_beyond_those_A": 3.53, "Voronoi_volume_A3": 17.3, "from_the_nearest_Ir_site_A": 0.45, "Bader_charge_e": 1.76}, "emptiest_Ir_site_before_it_was_emptied": {"height_A": -1.16, "neighbours_A": {"Ta": [2.52, 3.09, 3.21], "Ir": [2.65, 2.66, 2.72, 2.73, 2.74, 2.77, 2.77, 2.78, 2.82]}, "next_atom_beyond_those_A": 3.81, "Voronoi_volume_A3": 15.0}, "nearest_atom_to_that_site_now_A": 1.76, "Th_to_that_A": 4.45, "host_atoms_well_off_their_sites": 2, "over_the_lowest_form_eV": {"r²SCAN": 0.96}}, {"form": "G", "Th": {"height_A": -3.24, "neighbours_A": {"Ir": [2.78, 2.8, 2.81, 2.81, 2.81, 2.83, 2.84, 2.87, 2.88, 2.9, 2.93, 2.96]}, "next_atom_beyond_those_A": 3.67, "Voronoi_volume_A3": 16.4, "from_the_nearest_Ir_site_A": 0.19, "Bader_charge_e": 1.68}, "emptiest_Ir_site_before_it_was_emptied": {"height_A": -3.42, "neighbours_A": {"Ir": [2.68, 2.69, 2.7, 2.7, 2.71, 2.71, 2.72, 2.72, 2.72, 2.76, 2.81, 2.88]}, "next_atom_beyond_those_A": 3.8, "Voronoi_volume_A3": 14.4}, "nearest_atom_to_that_site_now_A": 2.55, "Th_to_that_A": 4.65, "over_the_lowest_form_eV": {"r²SCAN": 1.55}}], "lowest_form_over_the_lowest_state_of_Th_here_eV": {"r²SCAN": 0.0, "PBEsol": 0.19, "RPBE": 0.08}, "main_hops": [{"hop": 1, "between_forms": ["D", "G"], "atoms_that_move_A": [["Ir", 2.53], ["Th", 2.03]], "Th_at_the_top": {"height_A": -3.25, "neighbours_A": {"Ir": [2.69, 2.74, 2.74, 2.77, 2.84, 2.95, 2.96, 3.05, 3.05, 3.06, 3.17, 3.26]}, "next_atom_beyond_those_A": 3.52, "Voronoi_volume_A3": 17.9, "Bader_charge_e": 1.76}, "top_over_its_two_ends_eV": {"r²SCAN": [2.14, 0.92]}, "top_over_the_lowest_form_eV": {"r²SCAN": 2.48}}, {"hop": 2, "between_forms": ["one that isn't listed", "one that isn't listed"], "atoms_that_move_A": [["Ir", 2.37]], "Ir_at_the_top": {"height_A": -2.25, "neighbours_A": {"Ir": [2.52, 2.55, 2.55, 2.57, 2.63, 2.7, 2.81, 2.83]}, "next_atom_beyond_those_A": 3.3, "Voronoi_volume_A3": 16.6, "Bader_charge_e": -0.05}, "top_over_the_lowest_form_eV": {"r²SCAN": 2.59}}, {"hop": 3, "between_forms": ["E", "F"], "atoms_that_move_A": [["Ir", 2.55], ["Ir", 0.96], ["Ir", 0.95]], "Ir_at_the_top": {"height_A": -2.54, "neighbours_A": {"Ir": [2.5, 2.57, 2.6, 2.61, 2.85, 2.96, 3.07], "Th": [2.91]}, "next_atom_beyond_those_A": 3.32, "Voronoi_volume_A3": 17.6, "Bader_charge_e": -0.15}, "top_over_its_two_ends_eV": {"r²SCAN": [2.29, 1.7]}, "top_over_the_lowest_form_eV": {"r²SCAN": 2.66}}], "lowest_route_along_[-101]": {"hops_in_a_repeat": 37, "repeat_A": {"[-101]": 10.87, "[1-21]": 0.0}, "highest_hop": 3, "migration_barrier_eV": {"r²SCAN": 2.66, "PBEsol": 2.76, "RPBE": 2.43}}, "lowest_route_along_[1-21]": {"hops_in_a_repeat": 37, "repeat_A": {"[-101]": 5.44, "[1-21]": 9.41}, "highest_hop": 3, "migration_barrier_eV": {"r²SCAN": 2.66, "PBEsol": 2.76, "RPBE": 2.43}}}, {"defect": "Th as an interstitial, or on a site beside an interstitial Ir atom", "not_calculated": "The learned potential put this defect's forms, and any routes that it found, over 1 eV above another's."}], "result": {"in the perfect crystal": {"carried_in_r²SCAN_by": "Th in place of Ir, with one Ir vacancy", "activation_energy_eV": {"r²SCAN": 3.0, "PBEsol": 3.38, "RPBE": 2.86}}, "along [-101]": {"carried_in_r²SCAN_by": "Th in place of Ir, with one Ir vacancy", "activation_energy_eV": {"r²SCAN": 2.66, "PBEsol": 2.95, "RPBE": 2.51}}, "along [1-21]": {"carried_in_r²SCAN_by": "Th in place of Ir, with one Ir vacancy", "activation_energy_eV": {"r²SCAN": 2.66, "PBEsol": 2.95, "RPBE": 2.51}}, "segregation_energy_eV_negative_if_bound": {"r²SCAN": -0.67, "PBEsol": -0.68, "RPBE": -0.63}, "easiest_top_over_the_lowest_state_in_the_perfect_crystal_eV": {"r²SCAN": 2.0, "PBEsol": 2.27, "RPBE": 1.88}, "easiest_direction_less_the_perfect_crystal_eV": {"r²SCAN": -0.33, "PBEsol": -0.43, "RPBE": -0.35}, "agreement": "The methods agree on the sign. In r²SCAN, PBEsol and RPBE the activation energy is lower along the interface. They span 0.10 eV, or 23% of the largest.", "with_the_segregation_energy_counted": {"about": "That difference plus the segregation energy is the change in the activation energy of the flux of Th, while it's dilute and in equilibrium with the perfect crystal. A strongly bound one soon fills its sites, and then gains less.", "easiest_direction_less_the_perfect_crystal_eV": {"r²SCAN": -1.0, "PBEsol": -1.11, "RPBE": -0.98}, "agreement": "The methods agree on the sign. In r²SCAN, PBEsol and RPBE that flux has a lower activation energy along the interface. They span 0.13 eV, or 12% of the largest."}, "log10_rates": {"about": "The common logarithm of (kT/h) exp(−E/kT), per second, with that activation energy as E. The prefactor is assumed, and entropies and correlation are left out, so it may be off by a few powers of ten.", "at_100_C": {"easiest direction": {"r²SCAN": -23.0, "PBEsol": -27.0, "RPBE": -21.0, "spread": 6.0}, "perfect crystal": {"r²SCAN": -27.6, "PBEsol": -32.8, "RPBE": -25.7, "spread": 7.1}}, "at_400_C": {"easiest direction": {"r²SCAN": -6.8, "PBEsol": -8.9, "RPBE": -5.6, "spread": 3.3}, "perfect crystal": {"r²SCAN": -9.3, "PBEsol": -12.2, "RPBE": -8.3, "spread": 3.9}}}}, "structures": {"of": "Th in place of Ir, with one Ir vacancy, at the interface, relaxed in r²SCAN", "cell_A": [[10.8748, 0.0, 0.0], [-5.4374, 9.4178, 0.0], [-5.4374, 3.1393, 24.319]], "interface_at_z_A": 12.16, "symbols": "N N N N N N N N N N N N N Ta Ta Ta Ta Ta Ta Ta Ta Ta Ta Ta Ta Ta Ir Ir Ir Ir Ir Ir Ir Ir Ir Ir Ir Ir Ir Ir Ir Ir Ta Ta Ta Ta Ta Ta Ta Ta Ta Ta Ta Ta Ta N N N N N N N N N N N N N Ta Ta Ta Ta Ta Ta Ta Ta Ta Ta Ta Ta Ta N N N N N N N N N N N N N Ta Ta Ta Ta Ta Ta Ta Ta Ta Ta Ta Ta Ta Ir Ir Ir Ir Ir Ir Ir Ir Ir Ir Ir Ir Ir Ir Ir Ir Ir Ir Ir Ir Ir Ir Ir Ir Ir Ir Ir Ir Ir Ir Ir Ir Ir Ir Ir Ir Ir Ir Ir Ir Ir Ir Ir Ir Ir Ir Ir Ir Ir Ir Ir Ir Ir Ir Ir Ir Ir Ir Ir Ir Ir Ir Ir Ir Ir Ir Ir Ir Ir Ir Ir Ir Ir Ir Ir Ir Ir Ir Th", "lowest_form_A": [[-4.27, 4.31, 20.46], [-6.35, 6.48, 20.42], [3.69, 3.58, 20.42], [2.5, 8.65, 20.42], [1.63, 5.77, 20.4], [0.8, 2.9, 20.42], [0.4, 10.81, 20.46], [-0.44, 7.93, 20.42], [-1.3, 5.08, 20.42], [-7.56, 11.61, 20.46], [-2.55, 10.1, 20.45], [-3.4, 7.22, 20.45], [-5.48, 9.41, 20.45], [-2.58, 3.98, 21.91], [-4.75, 5.97, 21.91], [5.28, 3.02, 21.91], [-6.69, 8.13, 21.9], [3.24, 5.23, 21.88], [-3.04, 11.8, 21.9], [-8.69, 10.31, 21.91], [1.29, 7.44, 21.88], [0.36, 4.65, 21.88], [-5.88, 11.2, 21.91], [-0.79, 9.56, 21.91], [-1.69, 6.8, 21.9], [-3.81, 8.91, 21.89], [-5.08, 3.49, 24.31], [-6.48, 5.9, 24.12], [-8.05, 8.19, 24.1], [-9.35, 10.52, 24.31], [-2.43, 3.3, 24.31], [-3.69, 5.77, 24.18], [-5.12, 8.14, 24.12], [-6.58, 10.38, 24.18], [0.36, 3.32, 24.12], [-1.06, 5.6, 24.1], [-2.48, 8.16, 24.12], [-3.82, 10.44, 24.12], [3.12, 3.53, 24.1], [1.63, 5.77, 24.04], [0.14, 8.1, 24.12], [-1.15, 10.58, 24.18], [-2.62, 3.97, 13.28], [-4.76, 6.0, 13.29], [5.23, 3.03, 13.29], [4.21, 8.24, 13.37], [3.24, 5.23, 13.32], [2.34, 2.38, 13.3], [2.08, 10.36, 13.14], [1.29, 7.44, 13.39], [0.32, 4.63, 13.34], [-0.52, 1.79, 13.28], [-0.86, 9.56, 13.32], [-1.73, 6.79, 13.31], [-3.8, 8.91, 13.3], [-4.3, 4.33, 14.74], [4.51, 6.51, 14.78], [3.65, 3.59, 14.78], [2.47, 8.71, 14.76], [1.61, 5.77, 14.81], [0.76, 2.9, 14.78], [0.34, 10.83, 14.72], [-0.46, 7.92, 14.8], [-1.34, 5.07, 14.78], [-2.18, 2.18, 14.7], [-2.58, 10.12, 14.76], [-3.42, 7.23, 14.75], [-5.5, 9.44, 14.77], [-2.6, 3.85, 16.16], [-4.68, 6.02, 16.17], [5.36, 3.11, 16.16], [-6.75, 8.21, 16.18], [3.28, 5.29, 16.18], [2.44, 2.39, 16.17], [2.03, 10.38, 16.12], [1.2, 7.47, 16.2], [0.34, 4.58, 16.19], [-5.92, 11.11, 16.16], [-0.9, 9.63, 16.17], [-1.74, 6.74, 16.18], [-3.83, 8.92, 16.17], [-4.25, 4.32, 17.6], [-6.33, 6.5, 17.6], [3.71, 3.59, 17.6], [2.46, 8.7, 17.6], [1.61, 5.78, 17.6], [0.77, 2.88, 17.6], [0.37, 10.84, 17.59], [-0.48, 7.95, 17.61], [-1.33, 5.05, 17.6], [-7.6, 11.58, 17.59], [-2.56, 10.12, 17.6], [-3.41, 7.22, 17.6], [-5.49, 9.41, 17.6], [-2.57, 3.85, 19.04], [-4.67, 6.01, 19.04], [5.38, 3.1, 19.04], [-6.74, 8.2, 19.03], [3.29, 5.28, 19.02], [-2.98, 11.8, 19.03], [-8.83, 10.37, 19.03], [1.21, 7.47, 19.03], [0.36, 4.57, 19.02], [-5.91, 11.1, 19.03], [-0.88, 9.63, 19.04], [-1.73, 6.74, 19.03], [-3.82, 8.91, 19.04], [-3.79, 8.9, 2.2], [0.3, 1.89, 2.14], [-1.1, 4.21, 2.1], [-2.49, 6.53, 2.13], [-1.04, 8.86, 2.13], [3.05, 1.8, 2.13], [1.67, 4.2, 2.08], [0.27, 6.53, 2.09], [1.67, 8.92, 2.1], [5.75, 1.81, 2.09], [4.36, 4.16, 2.09], [3.0, 6.57, 2.09], [4.38, 8.95, 2.12], [8.45, 1.87, 2.09], [7.06, 4.18, 2.09], [5.67, 6.53, 2.13], [-2.41, 8.1, 4.35], [1.66, 1.06, 4.35], [0.31, 3.43, 4.32], [-1.06, 5.77, 4.32], [0.32, 8.1, 4.33], [4.38, 1.04, 4.3], [3.01, 3.4, 4.32], [1.66, 5.75, 4.3], [3.01, 8.11, 4.33], [7.11, 1.04, 4.31], [5.72, 3.39, 4.31], [4.35, 5.74, 4.32], [-5.15, 8.1, 4.35], [-1.04, 1.08, 4.3], [-2.42, 3.42, 4.3], [-3.8, 5.75, 4.33], [-1.02, 7.33, 6.57], [-2.41, 9.69, 6.54], [1.66, 2.63, 6.55], [0.32, 4.98, 6.56], [1.66, 7.33, 6.6], [0.3, 9.68, 6.53], [4.36, 2.62, 6.5], [3.01, 4.97, 6.56], [4.36, 7.31, 6.55], [3.02, 9.66, 6.51], [7.11, 2.6, 6.49], [5.75, 4.96, 6.53], [-3.76, 7.32, 6.54], [-5.14, 9.68, 6.53], [-1.03, 2.62, 6.48], [-2.38, 4.98, 6.53], [0.28, 6.5, 8.81], [-1.14, 8.89, 8.76], [3.02, 1.84, 8.76], [1.68, 4.18, 8.8], [3.06, 6.51, 8.78], [5.7, 1.96, 8.66], [4.4, 4.22, 8.76], [5.78, 6.52, 8.76], [4.47, 8.84, 8.7], [8.55, 1.88, 8.62], [7.17, 4.18, 8.72], [-2.4, 6.54, 8.76], [-3.78, 8.88, 8.76], [0.32, 1.78, 8.76], [-1.01, 4.15, 8.77], [1.62, 5.66, 11.17], [0.02, 7.84, 11.28], [3.14, 3.43, 11.09], [4.46, 5.69, 11.02], [2.92, 7.94, 11.3], [-0.99, 10.5, 11.02], [5.85, 3.38, 10.89], [-3.65, 5.67, 11.03], [-5.16, 8.03, 11.11], [-6.59, 10.29, 10.98], [-2.4, 3.17, 10.91], [-1.05, 5.44, 11.15], [-2.49, 8.13, 11.04], [-3.8, 10.39, 11.05], [0.38, 3.25, 11.1], [1.62, 9.12, 9.29]], "top_of_the_easiest_route_A": [[-4.27, 4.31, 20.46], [-6.35, 6.48, 20.42], [3.69, 3.58, 20.42], [2.5, 8.65, 20.42], [1.63, 5.77, 20.4], [0.8, 2.9, 20.42], [0.4, 10.81, 20.46], [-0.44, 7.93, 20.42], [-1.3, 5.08, 20.42], [-7.56, 11.61, 20.46], [-2.55, 10.1, 20.45], [-3.4, 7.22, 20.45], [-5.48, 9.41, 20.45], [-2.58, 3.98, 21.91], [-4.75, 5.97, 21.91], [5.28, 3.02, 21.91], [-6.69, 8.13, 21.9], [3.24, 5.23, 21.88], [-3.04, 11.8, 21.9], [-8.69, 10.31, 21.91], [1.29, 7.44, 21.88], [0.36, 4.65, 21.88], [-5.88, 11.2, 21.91], [-0.79, 9.56, 21.91], [-1.69, 6.8, 21.9], [-3.81, 8.91, 21.89], [-5.08, 3.49, 24.31], [-6.48, 5.9, 24.12], [-8.05, 8.19, 24.1], [-9.35, 10.52, 24.31], [-2.43, 3.3, 24.31], [-3.69, 5.77, 24.18], [-5.12, 8.14, 24.12], [-6.58, 10.38, 24.18], [0.36, 3.32, 24.12], [-1.06, 5.6, 24.1], [-2.48, 8.16, 24.12], [-3.82, 10.44, 24.12], [3.12, 3.53, 24.1], [1.63, 5.77, 24.04], [0.14, 8.1, 24.12], [-1.15, 10.58, 24.18], [-2.6, 3.94, 13.28], [-4.7, 5.98, 13.2], [5.36, 2.98, 13.27], [4.19, 8.1, 13.3], [3.28, 5.2, 13.33], [2.42, 2.36, 13.3], [2.18, 10.28, 13.29], [1.34, 7.41, 13.37], [0.37, 4.62, 13.36], [-0.45, 1.77, 13.29], [-0.77, 9.58, 13.35], [-1.66, 6.77, 13.37], [-3.9, 8.92, 13.35], [-4.25, 4.29, 14.73], [4.58, 6.45, 14.75], [3.74, 3.55, 14.77], [2.52, 8.63, 14.8], [1.66, 5.75, 14.82], [0.81, 2.89, 14.79], [0.42, 10.8, 14.77], [-0.42, 7.92, 14.82], [-1.3, 5.06, 14.79], [-2.12, 2.16, 14.75], [-2.53, 10.1, 14.76], [-3.4, 7.22, 14.77], [-5.48, 9.4, 14.77], [-2.55, 3.83, 16.16], [-4.64, 6.0, 16.15], [5.41, 3.09, 16.16], [-6.71, 8.17, 16.17], [3.32, 5.26, 16.18], [2.48, 2.37, 16.17], [2.07, 10.35, 16.17], [1.24, 7.44, 16.2], [0.38, 4.56, 16.19], [-5.89, 11.09, 16.17], [-0.86, 9.62, 16.19], [-1.72, 6.73, 16.19], [-3.8, 8.9, 16.18], [-4.23, 4.31, 17.6], [-6.3, 6.48, 17.6], [3.74, 3.58, 17.6], [2.49, 8.67, 17.61], [1.64, 5.76, 17.61], [0.8, 2.86, 17.6], [0.39, 10.83, 17.61], [-0.45, 7.94, 17.61], [-1.31, 5.04, 17.61], [-7.57, 11.57, 17.6], [-2.54, 10.11, 17.61], [-3.39, 7.21, 17.61], [-5.47, 9.39, 17.61], [-2.56, 3.84, 19.04], [-4.65, 6.0, 19.03], [5.4, 3.1, 19.04], [-6.72, 8.19, 19.03], [3.3, 5.28, 19.02], [-2.96, 11.8, 19.03], [-8.81, 10.36, 19.04], [1.22, 7.46, 19.03], [0.37, 4.57, 19.03], [-5.89, 11.09, 19.04], [-0.87, 9.62, 19.04], [-1.72, 6.74, 19.04], [-3.81, 8.91, 19.04], [-3.82, 8.91, 2.19], [0.28, 1.91, 2.13], [-1.13, 4.23, 2.08], [-2.52, 6.55, 2.12], [-1.06, 8.88, 2.13], [3.02, 1.82, 2.12], [1.65, 4.21, 2.09], [0.25, 6.54, 2.07], [1.64, 8.94, 2.09], [5.72, 1.84, 2.08], [4.34, 4.18, 2.1], [2.97, 6.58, 2.09], [4.36, 8.97, 2.14], [8.42, 1.89, 2.1], [7.02, 4.2, 2.09], [5.64, 6.55, 2.13], [-2.46, 8.13, 4.33], [1.59, 1.11, 4.31], [0.26, 3.46, 4.31], [-1.1, 5.76, 4.27], [0.28, 8.14, 4.3], [4.34, 1.06, 4.31], [2.97, 3.43, 4.32], [1.62, 5.79, 4.31], [2.98, 8.14, 4.32], [7.08, 1.09, 4.28], [5.68, 3.42, 4.31], [4.32, 5.78, 4.31], [-5.19, 8.14, 4.35], [-1.1, 1.11, 4.33], [-2.47, 3.45, 4.31], [-3.84, 5.78, 4.33], [-1.07, 7.3, 6.43], [-2.5, 9.74, 6.49], [1.6, 2.66, 6.54], [0.26, 5.0, 6.55], [1.6, 7.37, 6.55], [0.24, 9.72, 6.5], [4.31, 2.66, 6.53], [2.97, 5.01, 6.57], [4.31, 7.35, 6.53], [2.95, 9.7, 6.51], [7.04, 2.64, 6.49], [5.7, 5.01, 6.53], [-3.8, 7.35, 6.55], [-5.2, 9.72, 6.53], [-1.11, 2.66, 6.54], [-2.45, 5.02, 6.52], [0.34, 6.48, 8.78], [2.95, 1.9, 8.74], [1.65, 4.19, 8.81], [2.94, 6.6, 8.8], [1.6, 8.97, 8.76], [5.63, 1.89, 8.69], [4.38, 4.24, 8.79], [5.6, 6.57, 8.7], [4.26, 8.91, 8.74], [8.36, 1.84, 8.69], [7.08, 4.17, 8.69], [-3.99, 8.92, 8.77], [0.22, 1.86, 8.77], [-1.11, 4.28, 8.74], [1.63, 5.82, 11.22], [0.23, 8.19, 11.21], [-1.17, 10.68, 11.11], [3.17, 3.6, 11.11], [4.27, 6.03, 11.07], [2.82, 8.26, 11.11], [1.48, 10.7, 10.91], [6.08, 4.16, 11.23], [-2.95, 6.42, 9.62], [-5.07, 8.11, 11.05], [-6.63, 10.45, 11.0], [-2.33, 3.38, 10.83], [-1.01, 5.68, 11.18], [-2.44, 8.28, 11.37], [-3.86, 10.5, 11.09], [0.37, 3.41, 11.07], [-1.27, 8.66, 8.85]]}, "run_times": ["search for forms and paths on the learned potential PET-MAD, 20 runs (107 to 187 atoms): 2 to 3,549 s each on 8 vCPUs (AMD EPYC, Intel Xeon).", "search for forms and paths on the learned potential PET-MAD, 2 runs (186 to 188 atoms): 5,960 to 8,261 s each on 16 vCPUs (AMD EPYC, Intel Xeon).", "force constants on the learned potential PET-MAD, from which DFT's optimiser starts, 26 runs (186 to 187 atoms): 58 to 235 s each on 8 vCPUs (AMD EPYC, Intel Xeon).", "r²SCAN relaxations of forms, paths and saddles in the DFT code, 29 runs (186 to 187 atoms): 29 to 263 s each on one H100.", "r²SCAN single point, with a search for lower electronic states, in the DFT code, 11 runs (186 to 187 atoms): 111 to 136 s each on one H100.", "PBEsol stresses of the perfect crystal, for its lattice, in the DFT code (1 atoms): 5 s on 16 vCPUs (AMD EPYC).", "PBEsol single point, with a search for lower electronic states, in the DFT code, 4 runs (108 to 187 atoms): 28 to 75 s each on one H100.", "RPBE stresses of the perfect crystal, for its lattice, in the DFT code (1 atoms): 5 s on 16 vCPUs (AMD EPYC).", "RPBE single point, with a search for lower electronic states, in the DFT code, 4 runs (108 to 187 atoms): 30 to 61 s each on one H100.", "r²SCAN single point, with a search for lower electronic states, in the DFT code, 2 runs (108 to 187 atoms): 49 to 92 s each on one H200.", "PBEsol single point, with a search for lower electronic states, in the DFT code, 2 runs (108 to 187 atoms): 20 to 44 s each on one H200.", "RPBE single point, with a search for lower electronic states, in the DFT code, 2 runs (108 to 187 atoms): 27 to 47 s each on one H200.", "r²SCAN relaxations of forms, paths and saddles in the DFT code, 5 runs (107 to 108 atoms): 714 to 2,849 s each on 8 vCPUs (Intel Xeon).", "r²SCAN single point, with a search for lower electronic states, in the DFT code, 5 runs (107 to 108 atoms): 349 to 756 s each on 16 vCPUs (AMD EPYC, Intel Xeon, Intel Xeon 6975P-C).", "PBEsol single point, with a search for lower electronic states, in the DFT code, 2 runs (107 atoms): 165 to 234 s each on 16 vCPUs (AMD EPYC).", "RPBE single point, with a search for lower electronic states, in the DFT code, 2 runs (107 atoms): 187 to 243 s each on 16 vCPUs (AMD EPYC)."]}